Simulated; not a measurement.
{"series": "Adsorption of NH2 on the Cl-ended (100) faces of Si and Ge", "what_changes": "the share of Ge", "about": "These values are gathered from the members' own records, and the series may have further members that aren't given here. A pair of members is compared in the methods that have both. The methods disagree on it if two put it in opposite orders, each by more than any stated margin, and it's otherwise too close to tell if one is within that margin. Signs are counted likewise. A percentage is null where the mean size is within the margin. Agreement between methods doesn't show that they're right.", "quantities": [{"quantity": "adsorption energy, in eV", "methods_and_checks": ["Plane-wave PAW DFT, with one adsorbate in a periodic slab's cell. A learned potential proposed the poses, r²SCAN+rVV10 relaxed the best, and the other functionals took its lowest structure, which they relaxed again on metals and left as it was elsewhere, so another form may be lower in them. Each value is for the lowest structure found in which the adsorbate stays whole, counted from the clean slab and the free adsorbate, and is negative for binding. A member that reacted in every start, or in effect in its lowest structure, is missing. Reactions weren't searched for and no barrier was calculated, so a member with no remark on a lower product may be only metastable too. Members can also differ in their cell, as each one's coverage shows, and unlike surfaces in their slab's thickness and in how fully they're ended."], "members": [{"member": "Si(100)-(2×1), with one Cl on each dimer atom", "note": "0.8 per nm²; N bonded to the surface's Si at 1.72 Å, with 1 Si–Si bond of the slab opened, reaching below the outermost atoms; the search also met a lower product of a reaction, at -2.51 eV in r²SCAN+rVV10; that product may have a partly filled band, so its energy may depend more than usual on the coverage; its class is unchecked against measurements; its own record has a doubt", "r²SCAN+rVV10": -1.74, "rev-vdW-DF2": -1.8, "RPBE-D3": -1.54, "HSE06-D3": -1.78, "ωB97M-V": -1.86}, {"member": "Si₀.₅Ge₀.₅(100)-(2×1), with one Cl on each dimer atom", "note": "0.8 per nm²; N bonded to the surface's Si at 1.77 Å, with 1 Ge–Si bond of the slab opened, reaching below the outermost atoms; the search also met a lower product of a reaction, at -2.21 eV in r²SCAN+rVV10; that product may have a partly filled band, so its energy may depend more than usual on the coverage; its class is unchecked against measurements; its own record has a doubt", "r²SCAN+rVV10": -2.08, "rev-vdW-DF2": -2.22, "RPBE-D3": -1.87, "HSE06-D3": -2.04, "ωB97M-V": -2.1}, {"member": "Ge(100)-(2×1), with one Cl on each dimer atom", "note": "0.8 per nm²; N bonded to the surface's Ge at 1.83 Å, with 1 Ge–Ge bond of the slab opened, reaching below the outermost atoms; the search also met a lower product of a reaction, at -1.98 eV in r²SCAN+rVV10; that product may have a partly filled band, so its energy may depend more than usual on the coverage; its class is unchecked against measurements; its own record has a doubt", "r²SCAN+rVV10": -1.62, "rev-vdW-DF2": -1.73, "RPBE-D3": -1.47, "HSE06-D3": -1.6, "ωB97M-V": -1.76}], "agreement": {"margin": 0.05, "all methods": {"on_each_member's_sign": {"agree": 3, "disagree": 0}, "on_each_pair's_order": {"agree": 3, "disagree": 0}}, "rev-vdW-DF2 against r²SCAN+rVV10": {"on_each_member's_sign": {"agree": 3, "disagree": 0}, "on_each_pair's_order": {"agree": 3, "disagree": 0}, "mean_difference": -0.103, "mean_absolute_difference_as_percent_of_the_mean_size": 5.7, "mean_absolute_difference_in_changes_between_members_as_percent_of_their_mean_size": 17.4}, "RPBE-D3 against r²SCAN+rVV10": {"on_each_member's_sign": {"agree": 3, "disagree": 0}, "on_each_pair's_order": {"agree": 3, "disagree": 0}, "mean_difference": 0.187, "mean_absolute_difference_as_percent_of_the_mean_size": 10.3, "mean_absolute_difference_in_changes_between_members_as_percent_of_their_mean_size": 13.0}, "HSE06-D3 against r²SCAN+rVV10": {"on_each_member's_sign": {"agree": 3, "disagree": 0}, "on_each_pair's_order": {"agree": 3, "disagree": 0}, "mean_difference": 0.00667, "mean_absolute_difference_as_percent_of_the_mean_size": 1.8, "mean_absolute_difference_in_changes_between_members_as_percent_of_their_mean_size": 17.4}, "ωB97M-V against r²SCAN+rVV10": {"on_each_member's_sign": {"agree": 3, "disagree": 0}, "on_each_pair's_order": {"agree": 3, "disagree": 0}, "mean_difference": -0.0933, "mean_absolute_difference_as_percent_of_the_mean_size": 5.1, "mean_absolute_difference_in_changes_between_members_as_percent_of_their_mean_size": 26.1}}}]}